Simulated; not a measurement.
{"reaction": "TiCl4 + Zn(C2H5)2 → Ti(C2H5)Cl3 + Zn(C2H5)Cl", "what": "Exchange of ligands in the gas: Cl on Ti changes places with C2H5 on the Zn of Zn(C2H5)2.", "about": "One reaction of two uncharged molecules in the gas. The first is a precursor for atomic layer or chemical vapour deposition, a fragment of one or the product of its earlier exchanges, and the other a co-reactant, etchant, by-product or radical that it may meet. Such reactions run where doses overlap, and are only analogues of those on a surface. The reaction was listed by rule, so the same pair may react faster in another way, and its molecules may never have been made. Each is taken as a monomer, though some, such as BH3 and many of Al's, dimerise. Formulas show which atoms are joined, and no multiple bonds.", "method": {"program": "PySCF 2.15.1, in Gaussian basis sets with density fitting. Elements beyond Kr have scalar-relativistic core potentials, and lighter ones no relativity.", "search": "The learned potential OrbMol-v2 searched each molecule's shapes, conformers and spins. It sought the path from random guesses with the bonds half made, and by drawing the free molecules together, and followed each saddle down on both sides. Isomers of one complex are taken to interconvert freely.", "structures": "The lowest few forms of each molecule and the lowest path's saddles were relaxed in ωB97X-D3(BJ), in def2-TZVP with def2-SVP on C and H. So were that path's intermediates, and the reactants' complex and the deepest one where the potential binds them by over 34 kJ/mol, in one whole spin. That functional also gave the harmonic vibrations (by finite differences), the dipoles, the Mayer bond orders and the Hirshfeld charges, whose free atoms are spherical, spin-restricted Hartree–Fock ones.", "energies": "Single points on those structures in def2-TZVPD, with no counterpoise correction. ωB97M-V is the main method, and each molecule has the spin that is lowest in it. Open shells are unrestricted, and so is a singlet saddle, pair's complex or molecule with a partly filled d shell, where ωB97X-D3(BJ) finds that lower. Those states were tested for stability only in that functional, from which the others start. The d⁰ molecules of Cr, Ru and Os were tested too, unless a doubt says otherwise, but are taken as open shells only where all four functionals prefer that by 8 kJ/mol or more, since exact exchange favours it. Other singlet molecules are restricted and untested. r²SCAN has no exact exchange, and usually puts barriers too low. Spin–orbit coupling is left out, but for the levels of free O, OH and halogen atoms, which are from separate first-order PBE0 runs in our DFT code.", "CCSD(T)": "On restricted Hartree–Fock orbitals with a frozen core, in def2-TZVPP, plus MP2's change on going to def2-QZVPP. It isn't extrapolated to a complete basis. Transition metals' outer s and p shells, and the d shells of Ga to Br and In to I, are correlated in these valence bases with no counterpoise correction, which overbinds their saddles and complexes (by up to 26 kJ/mol, or 39%, in a few tests in MP2).", "thermal_terms": "Ideal gases at 1 bar, of rigid rotors with unscaled harmonic vibrations, each in one conformer. The entropy of modes under about 100 cm⁻¹ is damped by Grimme's formula. All the methods share these terms."}, "known_errors": ["Against measurements on small molecules, ωB97M-V missed three of our five marks. Its reaction enthalpies are off by 7 kJ/mol on average (8%) in 27 cases with no transition metal, which passed, and by 20 (24%) in 14 with one, which missed. Its 16 rates of abstraction are off threefold on average, which passed. Its 12 other rates are off twentyfold, and their changes between like cases by 106%, which missed. The worst are its only two of transition metals: Ti(NMe2)4 with NH3 is ten million times too slow, for no known reason, and Fe(CO)4 with H2, which changes spin, 20,000 times too fast. Its 20 activation energies are off by 7 kJ/mol (42%), which missed. In that order CCSD(T), which lacks that Ti case, is off by 6%, 16%, elevenfold, eightfold and 21%. Four more cases have no calculated rate. Nearly all the rates are of silanes and germanes, and none is of Mo, W, Ru, Rh or Ir, nor of an exchange between centres, a silylation, an addition to an oxo or a transfer of O.", "In 47 random cases with a rate, most of them small, a separate search from other random starts gave one over ten times higher in 1 (2%), by 300,000 times, and over ten times lower in 2.", "DFT refines only the potential's lowest saddle for a stage, unless that fails. "], "molecules": {"TiCl4": {"spin": "singlet", "reacting_bonds": ["Ti–Cl 2.16 Å, order 1.20"], "dipole_D": 0.0, "symmetry_number": 12}, "Zn(C2H5)2": {"spin": "singlet", "reacting_bonds": ["Zn–C 1.96 Å, order 0.97"], "charges_e": ["Zn +0.48"], "dipole_D": 0.13, "symmetry_number": 2}, "Ti(C2H5)Cl3": {"spin": "singlet", "reacting_bonds": ["Ti–C 2.01 Å, order 1.14"], "dipole_D": 2.26, "symmetry_number": 1}, "Zn(C2H5)Cl": {"spin": "singlet", "reacting_bonds": ["Zn–Cl 2.11 Å, order 1.02"], "charges_e": ["Zn +0.50"], "dipole_D": 2.61, "symmetry_number": 1}}, "reaction_enthalpy_at_298_K_kJ_mol": {"ωB97M-V": -28.4, "PW6B95-D3(BJ)": -21.8, "PBE0-D3(BJ)": -20.7, "r²SCAN-D4": -11.7, "CCSD(T)": -17.5, "range": "16.7 kJ/mol, 83% of their mean size", "signs": "agree"}, "of_which_zero_point_kJ_mol": -1.1, "reaction_entropy_at_298_K_J_mol_K": 16.5, "ωB97M-V_reaction_free_energy_at_1_bar_kJ_mol": {"100 °C": -34.5, "200 °C": -36.2, "300 °C": -37.9, "400 °C": -39.7}, "paths": [{"whole_spin": "singlet", "tries": 176, "path": "The lowest found, which DFT didn't confirm whole, so it has no rate. A lower one may exist.", "stages": [{"no_saddle_in_DFT": "The potential has one between the reactants' complex and the products' complex. DFT converged no saddle from it.", "electronic_energy_of_the_potentials_saddle_over_the_free_reactants_kJ_mol": {"ωB97M-V": -2.2, "PW6B95-D3(BJ)": -12.6, "PBE0-D3(BJ)": -5.7, "r²SCAN-D4": -2.9, "range": "10.4 kJ/mol, of values near zero", "signs": "agree"}}], "lowest_complexes_found": [{"what": "the products' complex", "enthalpy_over_the_free_reactants_at_298_K_kJ_mol": {"ωB97M-V": -74.6, "PW6B95-D3(BJ)": -72.0, "PBE0-D3(BJ)": -65.8, "r²SCAN-D4": -54.0, "range": "20.6 kJ/mol, 31% of their mean size", "signs": "agree"}, "entropy_at_298_K_J_mol_K": -164.3, "parting": ["Ti–Cl 2.50 Å, order 0.58", "Zn–C 4.79 Å, order 0.00"], "forming": ["Ti–C 2.02 Å, order 1.12", "Zn–Cl 2.30 Å, order 0.54"], "other_bonds_between_the_two": ["Ti–C 2.53 Å, order 0.21", "Ti–H 2.20 Å, order 0.15", "Cl–Zn 2.32 Å, order 0.51"], "charge_on_the_first_reactants_atoms_e": -0.3}]}], "run_times": ["search over shapes, conformers and spins, with the learned potential OrbMol-v2, 4 runs (5 to 15 atoms): 18 to 30 s each on 4 vCPUs (AMD EPYC, Intel Xeon).", "ωB97X-D3(BJ) relaxations and vibrations, and single points in four functionals, in PySCF, 3 runs (5 to 15 atoms): 186 to 582 s each on 8 vCPUs (AMD EPYC).", "ωB97X-D3(BJ) relaxations and vibrations, and single points in four functionals, in PySCF (9 atoms): 205 s on 4 vCPUs (AMD EPYC).", "search for a reaction's path, with the learned potential OrbMol-v2, 2 runs (20 atoms): 805 to 859 s each on 16 vCPUs (AMD EPYC).", "ωB97X-D3(BJ) saddle search and vibrations, and single points in four functionals, in PySCF (20 atoms): 25,842 s on 16 vCPUs (Intel Xeon).", "ωB97X-D3(BJ) relaxation of a complex, its vibrations, and single points in four functionals, in PySCF (20 atoms): 3,378 s on 16 vCPUs (Intel Xeon).", "CCSD(T) in a triple-zeta basis, and MP2 in that and a quadruple-zeta one, in PySCF, 2 runs (5 to 9 atoms): 350 to 423 s each on 8 vCPUs (AMD EPYC).", "CCSD(T) in a triple-zeta basis, and MP2 in that and a quadruple-zeta one, in PySCF, 2 runs (11 to 15 atoms): 828 to 1,568 s each on 16 vCPUs (AMD EPYC)."]}